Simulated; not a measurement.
{"material": "R-3c Ti₂O₃(0001) on R-3m KNdTe₂(10-14)", "family": "metals on semiconductors and insulators", "design": {"substrate": "KNdTe2", "film": "Ti2O3", "fit": 1}, "method": "One abrupt interface between two stoichiometric slabs in vacuum, at 0 K, with the film strained to the substrate. Indices are on the axes of each space group's standard setting. Each crystal was relaxed beforehand in r²SCAN+rVV10 in VASP. The learned potential PET-MAD ranked its faces and endings, and with D3 chose the arrangement, and but for magnetic metals and some other magnets set the film's thinning and inner displacements and each slab's far face, which DFT holds as they are. r²SCAN+rVV10 in our DFT code (PAW, 480 eV, dipole correction) relaxed up to 6 Å on each side of the interface, and the same atoms of each slab alone, for up to three pairs of endings. The values are those of the pair with the highest work of separation less the cost of its two cuts, which is the potential's less what the bare slabs gain in DFT. Band edges are those of the unstrained bulk crystals in HSE06, plus any spin–orbit shift from r²SCAN in VASP, lined up by the atoms' potentials in each slab's middle, and followed to the interface along any field there.", "check_against_measurements": {"summary": "The barriers were compared with published measurements on 249 pairs, whatever face was measured and with a pair's two barriers related by its measured gap, and were 0.45 eV off for electrons and 0.53 for holes (root mean square), with the largest misses on wide gaps. Their differences between two substrates under one metal beat predicting none, though for electrons only narrowly without the gaps of over 5 eV, but those between two metals on one substrate didn't: they were 0.44 eV off against 0.38, though 70% of those measured at 0.2 eV or more had the right sign. The works were compared with those of 62 pairs, mostly from liquid drops on ceramics or glass and then raised by 28% (the median by which the solid metals' calculated surface energies exceed their liquids' measured surface tensions), and were 0.76 J/m² too high on average, most of all on nitrides, SiC and diamond, and their differences were worse than predicting none (1.04 against 0.54 J/m²). The dipole is unchecked. Where two metals' barriers were calculated to differ by 0.65 eV or more, the measured difference was typically a third of that, so a ranking of metals is the calculation's, and may not hold in real contacts. The 25 electron barriers that were calculated at 0.6 eV or less, with 1.5 eV or more for holes, were 0.5 eV too low on average. About a fifth of the library was added after this comparison: most of its magnets, ordered alloys and semimetals, every crystal of over 24 atoms, and those with Pr, Nd or a noble gas. Eleven electron barriers with those metals, seven of them Cr's, were then 0.77 eV off, or 0.43 without Cr on BN, which was 2.2 eV too low. Three more were stopped unfinished.", "properties": {"electron barrier": {"bar": "missed, with an error in a change of substrate of 0.63 eV, against a bar of 0.40 and 1.31 for predicting no change", "least_change_taken_as_resolved": "0.65 eV"}, "hole barrier": {"bar": "missed, with an error in a change of substrate of 0.80 eV, against a bar of 0.40 and 1.71 for predicting no change", "least_change_taken_as_resolved": "0.8 eV"}}, "failed": {"a barrier's change between two metals on one substrate": "an error of 0.44 eV, against a bar of 0.40 and 0.38 for predicting no change", "work of separation": "an error in a change of 1.04 J/m², against a bar of 0.45 and 0.54 for predicting no change"}}, "known_limit": "Against measurements of liquid metals on crystals with a gap, this method's works of separation did worse than predicting no change. They are those of ideal, clean faces, and can be many times the measured ones, above all on diamond, SiC and nitrides.", "warnings": ["The 4f electrons of Nd are held in the core, as for a trivalent atom, by pslibrary's PAW files with an added f projector that was set by agreement with VASP.", "In real KNdTe₂, 4f levels can lie inside this gap, which may then be narrower, and neither code has them.", "Nothing tests how far the two crystals would react in time, or whether this interface could be grown. Other faces, endings or oxygen contents can give very different values."], "caution": "Some of these results are doubtful; see the notes after them.", "substrate": {"formula": "KNdTe2", "space_group": "R-3m", "lattice_lengths_A": [4.596, 4.596, 24.346], "face": "(10-14)", "cells_in_the_ending": 1, "outer_planes_before_relaxing": "KNdTe₂, KNdTe₂ at 3.5 Å", "on_the_relaxed_bare_face": "each element's outermost atom lies at a depth of 0.0 Å for Te, 0.1 Å for K and 0.5 Å for Nd", "hse06_gap_eV": 1.59, "r2scan_rvv10_gap_without_spin_orbit_coupling_eV": 1.52, "spin_orbit_coupling_included": true, "bare_ionisation_energy_eV": 4.67, "bare_electron_affinity_eV": 3.09}, "film": {"formula": "Ti2O3", "space_group": "R-3c", "lattice_lengths_A": [5.09, 5.09, 13.769], "face": "(0001)", "cells_in_the_ending": 1, "outer_planes_before_relaxing": "Ti, O₃ at 1.0 Å, Ti at 2.0 Å, Ti at 2.3 Å", "on_the_relaxed_bare_face": "each element's outermost atom lies at a depth of 0.0 Å for O and 0.1 Å for Ti", "note": "The lattice lengths are the unstrained crystal's, and the bare levels the strained film's.", "bare_work_function_eV": 3.32}, "fit": "4 cells of Ti₂O₃(0001) on 2 of KNdTe₂(10-14), with [10-10] along [1-210], in 89.1 Å² and 176 atoms; the film is strained by +4.2% and −4.8% in the plane and +0.7% along its normal", "values": {"electron_barrier_eV": 0.15, "hole_barrier_eV": 1.44, "work_of_separation_J_per_m2": 1.15, "shortest_distance_across_A": 2.39, "interface_dipole_eV": 0.09}, "standard_errors": {"electron_barrier_eV": 0.2, "hole_barrier_eV": 0.2, "interface_dipole_eV": 0.2}, "definitions": {"electron_barrier_eV": "The substrate's conduction edge less the Fermi level.", "hole_barrier_eV": "The Fermi level less the substrate's valence edge.", "work_of_separation_J_per_m2": "The energy to part the interface into two relaxed slabs, with the film still strained.", "shortest_distance_across_A": "The shortest distance between an atom of the substrate and one of the film.", "interface_dipole_eV": "How far joining raises the film's levels against the substrate's, from where a common vacuum level puts them.", "standard_errors": "Rough allowances for tied endings, a field in a slab, charge in r²SCAN's bands or a semimetal's gap on the k-mesh. They aren't statistical, and leave out the method's own error."}, "search": ["the learned potential PET-MAD, with D3's dispersion, relaxed 32 placings, and has a work of separation of 1.26 J/m² for this one", "KNdTe₂ ends, before relaxing and in one cell of its face, in KNdTe₂, KNdTe₂ at 3.5 Å", "Ti₂O₃ ends, before relaxing and in one cell of its face, in Ti, O₃ at 1.0 Å, Ti at 2.0 Å, Ti at 2.3 Å", "the potential has no spin, and was given La in place of Nd"], "other_endings": [], "bonding": "shortest distance across 2.39 Å (O–Nd, the film's atom first); contacts within 1.17 times their covalent radii and 0.7 Å of both atoms' shortest: O–Nd 5.6 per nm² at 2.39–3.02 Å, Ti–Te 4.5 per nm² at 2.62–2.90 Å, O–K 2.2 per nm² at 2.96–2.97 Å", "structure": {"cell_A": [[9.191, 0.0, 0.0], [0.0, 9.696, 0.0], [0.0, 0.0, 50.4]], "symbols": "Te K Nd Te Te K Nd Te Te K Nd Te Te K Nd Te Te K Nd Te Te K Nd Te Te K Nd Te Te K Nd Te Te K Nd Te Te K Nd Te Te K Nd Te Te K Nd Te Te K Nd Te Te K Nd Te Ti O O O Ti Ti O O O Ti Ti O O O Ti Ti O O O Ti Ti O O O Ti Ti O O O Ti Ti O O O Ti Ti O O O Ti Ti O O O Ti Ti O O O Ti Ti O O O Ti Ti O O O Ti Ti O O O Ti Ti O O O Ti Ti O O O Ti Ti O O O Ti Ti O O O Ti Ti O O O Ti Ti O O O Ti Ti O O O Ti Ti O O O Ti Ti O O O Ti Ti O O O Ti Ti O O O Ti", "substrate_atoms": 56, "positions_from_the_learned_potential_A": [[2.3, 8.79, 7.59], [4.6, 6.15, 7.76], [4.6, 1.19, 8.0], [2.3, 3.46, 7.92], [4.59, 1.32, 11.13], [2.3, 8.4, 11.14], [2.3, 3.59, 11.15], [9.19, 5.81, 11.29], [2.3, 3.62, 14.41], [4.6, 0.98, 14.55], [4.6, 5.83, 14.55], [2.3, 8.04, 14.69], [4.6, 5.8, 17.74], [2.3, 3.16, 17.88], [2.3, 8.01, 17.88], [0.0, 0.52, 18.02], [2.3, 7.98, 21.07], [4.6, 5.34, 21.21], [4.6, 0.49, 21.21], [2.3, 2.7, 21.35], [4.58, 0.49, 24.48], [2.29, 7.53, 24.39], [2.29, 2.76, 24.49], [9.17, 4.93, 25.0], [2.27, 2.66, 27.7], [0.14, 9.68, 27.92], [9.03, 4.8, 28.48], [2.26, 6.92, 27.7], [6.9, 8.79, 7.59], [0.01, 6.15, 7.76], [0.0, 1.19, 8.0], [6.89, 3.46, 7.92], [9.19, 1.32, 11.13], [6.89, 8.4, 11.14], [6.89, 3.59, 11.15], [4.59, 5.81, 11.29], [6.89, 3.62, 14.41], [9.19, 0.98, 14.55], [9.19, 5.83, 14.55], [6.89, 8.04, 14.69], [9.19, 5.8, 17.74], [6.89, 3.16, 17.88], [6.89, 8.01, 17.88], [4.6, 0.52, 18.02], [6.89, 7.98, 21.07], [9.19, 5.34, 21.21], [9.19, 0.49, 21.21], [6.89, 2.7, 21.35], [0.01, 0.49, 24.49], [6.89, 7.55, 24.5], [6.89, 2.75, 24.59], [4.6, 4.94, 25.0], [6.88, 2.56, 27.85], [4.42, 9.69, 27.89], [4.72, 4.85, 28.45], [6.89, 7.33, 27.91], [5.16, 1.86, 42.81], [5.22, 5.0, 42.28], [6.71, 2.64, 42.3], [8.16, 5.01, 42.31], [3.63, 9.12, 41.25], [6.73, 4.25, 41.11], [5.13, 3.53, 40.03], [3.64, 1.05, 40.0], [6.82, 1.06, 39.98], [5.24, 1.83, 38.99], [3.67, 9.15, 38.7], [3.82, 2.59, 37.67], [5.23, 0.26, 37.69], [6.65, 2.59, 37.7], [6.8, 4.29, 36.7], [5.21, 1.83, 36.37], [8.18, 3.53, 35.39], [6.77, 5.86, 35.38], [5.35, 3.53, 35.36], [3.76, 9.07, 34.39], [6.77, 4.28, 34.05], [6.9, 2.72, 32.75], [3.78, 2.64, 33.1], [5.17, 0.18, 33.11], [5.15, 1.83, 31.87], [3.76, 9.07, 31.88], [6.81, 1.02, 30.79], [4.89, 3.35, 30.47], [3.78, 0.95, 30.66], [6.82, 3.34, 30.7], [5.16, 6.71, 42.81], [5.22, 0.15, 42.28], [6.71, 7.49, 42.3], [8.16, 0.16, 42.31], [3.63, 4.28, 41.25], [6.73, 9.1, 41.11], [5.13, 8.38, 40.03], [3.64, 5.9, 40.0], [6.82, 5.91, 39.98], [5.24, 6.68, 38.99], [3.67, 4.3, 38.7], [3.82, 7.44, 37.67], [5.23, 5.11, 37.69], [6.65, 7.44, 37.7], [6.8, 9.14, 36.7], [5.21, 6.68, 36.37], [8.18, 8.38, 35.39], [6.77, 1.01, 35.38], [5.35, 8.38, 35.36], [3.74, 4.24, 34.38], [6.75, 9.13, 34.07], [6.89, 7.39, 33.1], [3.74, 7.49, 33.07], [5.17, 5.03, 33.07], [5.56, 6.6, 31.8], [3.8, 4.24, 31.84], [6.79, 5.33, 30.82], [5.17, 8.26, 30.81], [3.89, 5.86, 30.6], [6.86, 8.8, 30.27], [0.56, 9.13, 42.81], [0.62, 2.57, 42.28], [2.12, 0.22, 42.3], [3.57, 2.58, 42.31], [8.23, 6.7, 41.25], [2.14, 1.83, 41.11], [0.53, 1.11, 40.03], [8.23, 8.32, 40.0], [2.23, 8.33, 39.98], [0.64, 9.1, 38.99], [8.26, 6.72, 38.7], [8.42, 0.16, 37.67], [0.64, 7.53, 37.69], [2.05, 0.17, 37.7], [2.2, 1.87, 36.7], [0.61, 9.1, 36.37], [3.58, 1.11, 35.39], [2.17, 3.44, 35.38], [0.76, 1.11, 35.36], [8.34, 6.68, 34.39], [2.17, 1.86, 34.1], [2.29, 0.17, 33.05], [8.36, 0.19, 33.14], [0.53, 7.41, 33.08], [0.68, 9.13, 32.05], [8.14, 6.6, 31.68], [2.18, 8.32, 30.91], [0.8, 0.91, 30.66], [8.56, 8.35, 30.81], [2.27, 1.88, 30.23], [0.56, 4.28, 42.81], [0.62, 7.42, 42.28], [2.12, 5.07, 42.3], [3.57, 7.43, 42.31], [8.23, 1.85, 41.25], [2.14, 6.68, 41.11], [0.53, 5.96, 40.03], [8.23, 3.48, 40.0], [2.23, 3.49, 39.98], [0.64, 4.25, 38.99], [8.26, 1.88, 38.7], [8.42, 5.01, 37.67], [0.64, 2.68, 37.69], [2.05, 5.01, 37.7], [2.2, 6.71, 36.7], [0.61, 4.26, 36.37], [3.58, 5.95, 35.39], [2.17, 8.28, 35.38], [0.76, 5.95, 35.36], [8.34, 1.81, 34.37], [2.19, 6.71, 34.05], [2.28, 5.04, 33.01], [8.39, 5.09, 33.09], [0.55, 2.62, 33.1], [0.63, 4.27, 32.01], [8.49, 1.69, 31.73], [2.18, 3.51, 30.98], [0.61, 5.82, 30.62], [8.79, 3.39, 30.58], [2.24, 6.67, 30.29]], "relaxed_positions_A": [[2.3, 8.79, 7.59], [4.6, 6.15, 7.76], [4.6, 1.19, 8.0], [2.3, 3.46, 7.92], [4.59, 1.32, 11.13], [2.3, 8.4, 11.14], [2.3, 3.59, 11.15], [9.19, 5.81, 11.29], [2.3, 3.62, 14.41], [4.6, 0.98, 14.55], [4.6, 5.83, 14.55], [2.3, 8.04, 14.69], [4.6, 5.8, 17.74], [2.3, 3.16, 17.88], [2.3, 8.01, 17.88], [0.0, 0.52, 18.02], [2.3, 7.98, 21.07], [4.6, 5.34, 21.21], [4.6, 0.49, 21.21], [2.3, 2.7, 21.35], [4.58, 0.47, 24.39], [2.29, 7.47, 24.38], [2.29, 2.72, 24.45], [9.17, 4.84, 24.88], [2.29, 2.64, 27.62], [0.18, 9.58, 27.89], [9.05, 4.71, 28.45], [2.29, 6.75, 27.63], [6.9, 8.79, 7.59], [0.01, 6.15, 7.76], [0.0, 1.19, 8.0], [6.89, 3.46, 7.92], [9.19, 1.32, 11.13], [6.89, 8.4, 11.14], [6.89, 3.59, 11.15], [4.59, 5.81, 11.29], [6.89, 3.62, 14.41], [9.19, 0.98, 14.55], [9.19, 5.83, 14.55], [6.89, 8.04, 14.69], [9.19, 5.8, 17.74], [6.89, 3.16, 17.88], [6.89, 8.01, 17.88], [4.6, 0.52, 18.02], [6.89, 7.98, 21.07], [9.19, 5.34, 21.21], [9.19, 0.49, 21.21], [6.89, 2.7, 21.35], [0.01, 0.47, 24.4], [6.89, 7.49, 24.49], [6.89, 2.72, 24.54], [4.61, 4.84, 24.9], [6.88, 2.48, 27.75], [4.42, 9.62, 27.84], [4.77, 4.79, 28.49], [6.91, 7.2, 27.88], [5.2, 1.77, 42.69], [5.26, 4.91, 42.17], [6.75, 2.56, 42.18], [8.2, 4.92, 42.2], [3.67, 9.04, 41.13], [6.78, 4.17, 41.0], [5.17, 3.45, 39.92], [3.68, 0.96, 39.88], [6.87, 0.98, 39.86], [5.28, 1.74, 38.88], [3.71, 9.06, 38.59], [3.87, 2.5, 37.56], [5.28, 0.17, 37.57], [6.69, 2.5, 37.59], [6.84, 4.2, 36.58], [5.25, 1.75, 36.26], [8.22, 3.44, 35.28], [6.81, 5.77, 35.26], [5.39, 3.44, 35.25], [3.8, 9.01, 34.3], [6.79, 4.23, 33.92], [6.94, 2.66, 32.67], [3.79, 2.57, 32.98], [5.2, 0.09, 33.0], [5.17, 1.72, 31.79], [3.72, 8.96, 31.77], [6.8, 0.97, 30.72], [4.86, 3.26, 30.42], [3.81, 0.86, 30.59], [6.82, 3.24, 30.55], [5.2, 6.62, 42.69], [5.26, 0.06, 42.17], [6.75, 7.41, 42.18], [8.2, 0.07, 42.2], [3.67, 4.19, 41.13], [6.78, 9.01, 41.0], [5.17, 8.29, 39.92], [3.68, 5.81, 39.88], [6.87, 5.82, 39.86], [5.28, 6.59, 38.88], [3.71, 4.21, 38.59], [3.87, 7.35, 37.56], [5.28, 5.02, 37.57], [6.69, 7.35, 37.59], [6.84, 9.05, 36.58], [5.25, 6.59, 36.26], [8.22, 8.29, 35.28], [6.81, 0.92, 35.26], [5.39, 8.29, 35.25], [3.8, 4.18, 34.29], [6.78, 9.05, 33.94], [6.95, 7.33, 32.98], [3.73, 7.41, 32.98], [5.2, 4.96, 32.96], [5.58, 6.49, 31.69], [3.75, 4.2, 31.76], [6.79, 5.21, 30.69], [5.18, 8.18, 30.74], [3.96, 5.79, 30.51], [6.84, 8.74, 30.19], [0.61, 9.05, 42.69], [0.67, 2.48, 42.17], [2.16, 0.13, 42.18], [3.61, 2.5, 42.2], [8.27, 6.61, 41.13], [2.18, 1.74, 41.0], [0.58, 1.02, 39.92], [8.28, 8.24, 39.88], [2.27, 8.25, 39.86], [0.68, 9.02, 38.88], [8.31, 6.64, 38.59], [8.46, 0.08, 37.56], [0.68, 7.45, 37.57], [2.1, 0.08, 37.59], [2.24, 1.78, 36.58], [0.65, 9.02, 36.26], [3.63, 1.02, 35.28], [2.22, 3.35, 35.26], [0.8, 1.02, 35.25], [8.4, 6.6, 34.29], [2.19, 1.78, 33.99], [2.32, 0.08, 32.99], [8.4, 0.15, 33.02], [0.58, 7.31, 32.95], [0.74, 9.0, 31.98], [8.15, 6.53, 31.55], [2.17, 8.23, 30.78], [0.79, 0.84, 30.62], [8.54, 8.3, 30.76], [2.28, 1.79, 30.14], [0.61, 4.2, 42.69], [0.67, 7.33, 42.17], [2.16, 4.98, 42.18], [3.61, 7.34, 42.2], [8.27, 1.76, 41.13], [2.18, 6.59, 41.0], [0.58, 5.87, 39.92], [8.28, 3.39, 39.88], [2.27, 3.4, 39.86], [0.68, 4.17, 38.88], [8.31, 1.79, 38.59], [8.46, 4.93, 37.56], [0.68, 2.6, 37.57], [2.1, 4.93, 37.59], [2.24, 6.63, 36.58], [0.65, 4.17, 36.26], [3.63, 5.87, 35.28], [2.22, 8.2, 35.26], [0.8, 5.87, 35.25], [8.4, 1.73, 34.28], [2.2, 6.64, 33.95], [2.29, 4.97, 32.93], [8.39, 5.04, 32.95], [0.58, 2.54, 33.01], [0.67, 4.17, 31.91], [8.49, 1.69, 31.64], [2.18, 3.46, 30.84], [0.57, 5.75, 30.51], [8.8, 3.33, 30.45], [2.25, 6.53, 30.23]], "largest_force_eV_per_A": 0.056}, "notes_on_the_results": {"warnings": ["The Fermi level has reached r²SCAN's own conduction band, whose carriers hold it back, so the barriers are less sure. The edges are read just behind the relaxed atoms.", "The joined cell has rearranged, moving an atom of Ti in Ti₂O₃ by 1.3 Å, and another search could end elsewhere.", "Alone, the slab of Ti₂O₃ has rearranged, moving an atom of Ti by 1.7 Å. Its bare levels are that slab's, and the work is measured against it."]}, "run_times": ["structure search with the learned potential PET-MAD and D3 (176 atoms): 416 s on 16 vCPUs (AMD EPYC).", "r²SCAN+rVV10 potentials and edges of a bulk crystal in our DFT code (4 atoms): 5 s on 16 vCPUs (AMD EPYC).", "HSE06 band edges of a bulk crystal in our DFT code (4 atoms): 37 s on 16 vCPUs (AMD EPYC).", "r²SCAN+rVV10 relaxation of a slab in our DFT code, 4 runs (56 to 176 atoms): 69 to 1,266 s each on 16 vCPUs (AMD EPYC).", "r²SCAN+rVV10 single point of a slab in our DFT code (176 atoms): 371 s on 60 vCPUs (AMD EPYC).", "r²SCAN+rVV10 single point of a slab in our DFT code, 2 runs (56 to 120 atoms): 85 to 144 s each on 16 vCPUs (AMD EPYC)."]}